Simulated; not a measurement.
{"material": "Fm-3m ZrO₂(110) on Cmc2₁ BaMgF₄(010)", "family": "junctions of semiconductors and insulators", "design": {"substrate": "BaMgF4", "film": "ZrO2 Fm-3m", "fit": 1}, "method": "One abrupt interface between two stoichiometric slabs in vacuum, at 0 K, with the film strained to the substrate. Indices are on the axes of each space group's standard setting. Each crystal was relaxed beforehand in r²SCAN+rVV10 in VASP. The learned potential PET-MAD ranked its faces and endings, and with D3 chose the arrangement, and but for magnetic metals and some other magnets set the film's thinning and inner displacements and each slab's far face, which DFT holds as they are. r²SCAN+rVV10 in our DFT code (PAW, 480 eV, dipole correction) relaxed up to 6 Å on each side of the interface, and the same atoms of each slab alone, for up to three pairs of endings. The values are those of the pair with the highest work of separation less the cost of its two cuts, which is the potential's less what the bare slabs gain in DFT. Band edges are those of the unstrained bulk crystals in HSE06, plus any spin–orbit shift from r²SCAN in VASP, lined up by the atoms' potentials in each slab's middle, and followed to the interface along any field there.", "check_against_measurements": {"summary": "The valence offsets were compared with published measurements on 103 pairs, whatever face was measured, and the conduction offsets on 40, many of them derived from measured gaps. They were 0.91 and 0.93 eV off (root mean square). Half of the valence offsets were within 0.38 eV, but 19 missed by over 1 eV, and the worst by 3.9 eV. Sorted afterwards, those with a face that is said to be made neutral by a partly filled plane, or with a warning of a field, did no better than predicting no change, and those with a gap of over 6 eV were about 1.2 eV off. The work and the dipole are unchecked. About a fifth of the library was added after this comparison: most of its magnets, ordered alloys and semimetals, every crystal of over 24 atoms, and those with Pr, Nd or a noble gas.", "properties": {"valence offset": {"bar": "missed, with a mean error in a change of 0.92 eV, against a bar of 0.35 and 1.76 for predicting no change", "least_change_taken_as_resolved": "0.95 eV"}, "conduction offset": {"bar": "missed, with a mean error in a change of 0.70 eV, against a bar of 0.35 and 1.42 for predicting no change", "least_change_taken_as_resolved": "0.95 eV"}}}, "known_limit": "Our DFT code often warns that a k-mesh, which is shifted off Γ, lacks the crystal's symmetry. For 107 bulk crystals with that warning, the HSE06 gaps were within 0.1 eV of VASP's. Its effect on the slabs is untested.", "warnings": ["Nothing tests how far the two crystals would react in time, or whether this interface could be grown. Other faces, endings or oxygen contents can give very different values."], "substrate": {"formula": "BaMgF4", "space_group": "Cmc2_1", "lattice_lengths_A": [4.108, 14.245, 5.765], "face": "(010)", "cells_in_the_ending": 1, "outer_planes_before_relaxing": "F, F at 0.4 Å, Ba at 0.7 Å, MgF at 1.6 Å", "on_the_relaxed_bare_face": "each element's outermost atom lies at a depth of 0.0 Å for F, 0.9 Å for Ba and 1.4 Å for Mg", "hse06_gap_eV": 9.46, "r2scan_rvv10_gap_without_spin_orbit_coupling_eV": 8.11, "spin_orbit_coupling_included": true, "bare_ionisation_energy_eV": 10.08, "bare_electron_affinity_eV": 0.62}, "film": {"formula": "ZrO2", "space_group": "Fm-3m", "lattice_lengths_A": [5.081, 5.081, 5.081], "face": "(110)", "cells_in_the_ending": 1, "outer_planes_before_relaxing": "ZrO₂, ZrO₂ at 1.8 Å", "on_the_relaxed_bare_face": "each element's outermost atom lies at a depth of 0.0 Å for O and 0.3 Å for Zr", "note": "The lattice lengths are the unstrained crystal's, and the bare levels the strained film's.", "hse06_gap_eV": 5.0, "r2scan_rvv10_gap_without_spin_orbit_coupling_eV": 3.89, "spin_orbit_coupling_included": true, "bare_ionisation_energy_eV": 6.5, "bare_electron_affinity_eV": 1.51}, "fit": "4 cells of ZrO₂(110) on 3 of BaMgF₄(010), with [1-10] along [10-1], in 71.1 Å² and 240 atoms; the film is strained by −1.0% and −1.7% in the plane and +1.3% along its normal", "values": {"valence_offset_eV": 3.56, "conduction_offset_eV": -0.91, "work_of_separation_J_per_m2": 0.9, "shortest_distance_across_A": 2.22, "interface_dipole_eV": -0.01, "alignment": "straddling (type I), with the lower conduction edge in ZrO₂ and the higher valence edge in ZrO₂"}, "standard_errors": {}, "definitions": {"valence_offset_eV": "The film's valence edge less the substrate's.", "conduction_offset_eV": "The film's conduction edge less the substrate's.", "work_of_separation_J_per_m2": "The energy to part the interface into two relaxed slabs, with the film still strained.", "shortest_distance_across_A": "The shortest distance between an atom of the substrate and one of the film.", "interface_dipole_eV": "How far joining raises the film's levels against the substrate's, from where a common vacuum level puts them."}, "search": ["the learned potential PET-MAD, with D3's dispersion, relaxed 32 placings, and has a work of separation of 0.97 J/m² for this one", "BaMgF₄ ends, before relaxing and in one cell of its face, in F, F at 0.4 Å, Ba at 0.7 Å, MgF at 1.6 Å", "ZrO₂ ends, before relaxing and in one cell of its face, in ZrO₂, ZrO₂ at 1.8 Å"], "other_endings": [], "bonding": "shortest distance across 2.22 Å (Zr–F, the film's atom first); contacts within 1.17 times their covalent radii and 0.7 Å of both atoms' shortest: Zr–F 5.6 per nm² at 2.22–2.37 Å, O–Ba 5.6 per nm² at 2.60–3.16 Å", "structure": {"cell_A": [[4.108, 5.765, 0.0], [-8.217, 5.765, 0.0], [0.0, 0.0, 53.76]], "symbols": "F F Ba Mg F F F F Mg Ba F F F F Ba Mg F F F F Mg Ba F F F F Ba Mg F F F F Mg Ba F F F F Ba Mg F F F F Mg Ba F F F F Ba Mg F F F F Mg Ba F F F F Ba Mg F F F F Mg Ba F F F F Ba Mg F F F F Mg Ba F F F F Ba Mg F F F F Mg Ba F F F F Ba Mg F F F F Mg Ba F F Zr O O Zr O O Zr O O Zr O O Zr O O Zr O O Zr O O Zr O O Zr O O Zr O O Zr O O Zr O O Zr O O Zr O O Zr O O Zr O O Zr O O Zr O O Zr O O Zr O O Zr O O Zr O O Zr O O Zr O O Zr O O Zr O O Zr O O Zr O O Zr O O Zr O O Zr O O Zr O O Zr O O Zr O O Zr O O Zr O O Zr O O Zr O O Zr O O Zr O O Zr O O Zr O O Zr O O Zr O O", "substrate_atoms": 108, "positions_from_the_learned_potential_A": [[-2.05, 10.08, 6.83], [-2.05, 7.2, 7.2], [-4.11, 8.66, 7.69], [-6.16, 5.61, 8.27], [-4.11, 11.34, 8.44], [-2.05, 9.65, 9.35], [-2.05, 6.73, 9.9], [-4.11, 8.43, 10.73], [-2.05, 8.46, 10.87], [-4.11, 11.52, 11.7], [-2.05, 9.96, 12.06], [-2.05, 7.28, 12.42], [-4.11, 10.16, 13.95], [-0.0, 7.08, 14.32], [-2.05, 8.63, 14.67], [-4.11, 11.33, 15.5], [-6.16, 5.54, 15.62], [-4.11, 9.58, 16.43], [-4.11, 6.7, 17.06], [-2.05, 8.42, 17.87], [-4.11, 8.45, 17.99], [-6.16, 5.75, 18.82], [-4.11, 9.96, 19.18], [-0.0, 7.28, 19.55], [-6.16, 4.4, 21.07], [-2.05, 7.08, 21.44], [-4.14, 8.61, 21.79], [-6.16, 5.6, 22.6], [-4.08, 11.35, 22.79], [-2.03, 9.86, 23.91], [-2.03, 6.88, 24.15], [0.05, 8.43, 25.24], [-2.01, 8.47, 25.31], [-4.14, 5.67, 25.51], [-5.73, 4.07, 26.69], [-2.44, 7.15, 26.75], [2.05, 4.31, 6.83], [-6.16, 7.2, 7.2], [-0.0, 2.89, 7.69], [2.06, 5.61, 8.27], [-0.0, 5.57, 8.44], [2.05, 3.89, 9.35], [-6.16, 6.73, 9.9], [0.0, 2.66, 10.73], [-6.16, 8.46, 10.87], [0.0, 5.75, 11.7], [2.05, 4.2, 12.06], [-6.16, 7.28, 12.42], [0.0, 4.4, 13.95], [-4.11, 7.08, 14.32], [-6.16, 8.63, 14.67], [0.0, 5.57, 15.5], [2.05, 5.54, 15.62], [0.0, 3.82, 16.43], [0.0, 0.94, 17.06], [-6.16, 8.42, 17.87], [0.0, 2.69, 17.99], [2.05, 5.75, 18.82], [0.0, 4.2, 19.18], [-4.11, 7.28, 19.55], [2.05, 4.4, 21.07], [-6.16, 7.08, 21.44], [-0.0, 2.87, 21.78], [2.02, 5.6, 22.67], [0.0, 5.52, 22.7], [2.19, 3.98, 23.79], [-5.84, 7.0, 23.89], [-4.07, 8.53, 25.26], [-6.34, 8.38, 25.17], [-4.18, 11.08, 25.77], [1.65, 3.99, 26.61], [-6.41, 6.86, 26.3], [-2.05, 4.31, 6.83], [2.05, 7.2, 7.2], [-4.11, 2.89, 7.69], [-2.05, 5.61, 8.27], [-4.11, 5.57, 8.44], [-2.05, 3.89, 9.35], [2.05, 6.73, 9.9], [0.0, 8.43, 10.73], [-2.05, 2.69, 10.87], [-4.11, 5.75, 11.7], [-2.05, 4.2, 12.06], [-2.05, 1.51, 12.42], [-4.11, 4.4, 13.95], [-0.0, 1.32, 14.32], [-2.05, 2.87, 14.67], [-4.11, 5.57, 15.5], [-2.05, 5.54, 15.62], [-4.11, 3.82, 16.43], [0.0, 6.7, 17.06], [-2.05, 2.66, 17.87], [0.0, 8.45, 17.99], [-2.05, 5.75, 18.82], [-4.11, 4.2, 19.18], [-0.0, 1.51, 19.55], [-2.05, 4.4, 21.07], [2.05, 7.08, 21.44], [0.02, 8.63, 21.74], [-2.0, 5.57, 22.63], [-4.06, 5.5, 22.71], [-2.15, 3.74, 23.48], [1.95, 6.67, 24.33], [0.01, 2.52, 24.64], [-1.88, 2.72, 25.13], [-0.02, 6.09, 26.46], [-1.87, 4.43, 25.94], [-1.44, 1.57, 26.75], [-0.75, 1.23, 46.67], [1.29, 1.96, 46.93], [-4.82, 6.25, 46.93], [-5.88, 7.0, 45.25], [-5.89, 4.84, 45.07], [0.27, 0.52, 45.06], [-0.74, 1.23, 43.18], [1.33, 1.93, 43.26], [-4.84, 6.27, 43.25], [-5.88, 6.99, 41.44], [-5.87, 4.82, 41.44], [0.28, 0.51, 41.44], [-0.74, 1.23, 39.62], [1.32, 1.94, 39.63], [-4.85, 6.28, 39.62], [-5.88, 6.99, 37.81], [-5.87, 4.82, 37.81], [0.28, 0.51, 37.81], [-0.74, 1.23, 35.99], [1.32, 1.94, 35.99], [-4.85, 6.28, 35.99], [-5.88, 6.99, 34.17], [-5.87, 4.82, 34.17], [0.28, 0.51, 34.17], [-0.75, 1.24, 32.4], [1.34, 1.98, 32.29], [-4.88, 6.26, 32.43], [-5.88, 6.99, 30.45], [-5.82, 4.89, 30.53], [0.23, 0.46, 30.6], [-0.72, 1.28, 28.86], [1.25, 1.93, 28.83], [-4.79, 6.29, 28.61], [-4.86, 4.11, 46.67], [-2.82, 4.84, 46.93], [-0.71, 3.37, 46.93], [-1.77, 4.11, 45.25], [-1.78, 1.95, 45.07], [-3.83, 3.4, 45.06], [-4.85, 4.11, 43.18], [-2.78, 4.82, 43.26], [-0.73, 3.39, 43.25], [-1.77, 4.11, 41.44], [-1.76, 1.94, 41.44], [-3.83, 3.4, 41.44], [-4.85, 4.11, 39.62], [-2.79, 4.82, 39.63], [-0.75, 3.4, 39.62], [-1.77, 4.11, 37.81], [-1.76, 1.94, 37.81], [-3.83, 3.4, 37.81], [-4.85, 4.11, 35.99], [-2.79, 4.82, 35.99], [-0.75, 3.4, 35.99], [-1.77, 4.11, 34.17], [-1.76, 1.94, 34.17], [-3.83, 3.4, 34.17], [-4.82, 4.11, 32.4], [-2.79, 4.85, 32.33], [-0.77, 3.37, 32.4], [-1.75, 4.13, 30.31], [-1.75, 1.99, 30.45], [-3.85, 3.37, 30.56], [-4.89, 4.1, 28.88], [-2.86, 4.8, 28.69], [-0.62, 3.53, 28.62], [1.31, 4.11, 46.67], [3.34, 4.84, 46.93], [-2.76, 9.14, 46.93], [-3.83, 9.88, 45.25], [-3.83, 7.72, 45.07], [2.33, 3.4, 45.06], [1.32, 4.11, 43.18], [3.39, 4.82, 43.26], [-2.78, 9.15, 43.25], [-3.82, 9.87, 41.44], [-3.82, 7.71, 41.44], [2.34, 3.4, 41.44], [1.31, 4.11, 39.62], [3.37, 4.82, 39.63], [-2.8, 9.16, 39.62], [-3.82, 9.87, 37.81], [-3.82, 7.71, 37.81], [2.34, 3.4, 37.81], [1.31, 4.11, 35.99], [3.37, 4.82, 35.99], [-2.8, 9.16, 35.99], [-3.82, 9.87, 34.17], [-3.82, 7.71, 34.17], [2.34, 3.4, 34.17], [1.3, 4.13, 32.4], [3.33, 4.82, 32.43], [-2.81, 9.2, 32.3], [-3.78, 9.9, 30.5], [-3.87, 7.62, 30.62], [2.44, 3.47, 30.5], [1.39, 4.07, 28.89], [3.45, 5.0, 28.49], [-2.81, 9.09, 28.89], [-2.8, 7.0, 46.67], [-0.77, 7.73, 46.93], [1.35, 6.25, 46.93], [0.28, 7.0, 45.25], [0.27, 4.84, 45.07], [-1.78, 6.28, 45.06], [-2.79, 6.99, 43.18], [-0.72, 7.7, 43.26], [1.32, 6.27, 43.25], [0.29, 6.99, 41.44], [0.29, 4.82, 41.44], [-1.77, 6.28, 41.44], [-2.79, 6.99, 39.62], [-0.74, 7.71, 39.63], [1.31, 6.28, 39.62], [0.29, 6.99, 37.81], [0.29, 4.82, 37.81], [-1.77, 6.28, 37.81], [-2.79, 6.99, 35.99], [-0.74, 7.71, 35.99], [1.31, 6.28, 35.99], [0.29, 6.99, 34.17], [0.29, 4.82, 34.17], [-1.77, 6.28, 34.17], [-2.8, 6.97, 32.41], [-0.78, 7.7, 32.39], [1.31, 6.33, 32.32], [0.28, 6.99, 30.39], [0.3, 4.78, 30.6], [-1.74, 6.3, 30.49], [-2.87, 7.0, 28.92], [-0.7, 7.75, 28.61], [1.26, 6.16, 28.74]], "relaxed_positions_A": [[-2.05, 10.08, 6.83], [-2.05, 7.2, 7.2], [-4.11, 8.66, 7.69], [-6.16, 5.61, 8.27], [-4.11, 11.34, 8.44], [-2.05, 9.65, 9.35], [-2.05, 6.73, 9.9], [-4.11, 8.43, 10.73], [-2.05, 8.46, 10.87], [-4.11, 11.52, 11.7], [-2.05, 9.96, 12.06], [-2.05, 7.28, 12.42], [-4.11, 10.16, 13.95], [0.0, 7.08, 14.32], [-2.05, 8.63, 14.67], [-4.11, 11.33, 15.5], [-6.16, 5.54, 15.62], [-4.11, 9.58, 16.43], [-4.11, 6.7, 17.06], [-2.05, 8.42, 17.87], [-4.11, 8.45, 17.99], [-6.16, 5.75, 18.82], [-4.11, 9.96, 19.18], [0.0, 7.28, 19.55], [-6.16, 4.4, 21.07], [-2.05, 7.08, 21.44], [-4.14, 8.6, 21.83], [-6.16, 5.6, 22.6], [-4.08, 11.34, 22.78], [-2.04, 9.85, 23.89], [-2.03, 6.88, 24.13], [0.05, 8.45, 25.22], [-2.02, 8.47, 25.3], [-4.15, 5.68, 25.53], [-5.76, 4.08, 26.67], [-2.45, 7.16, 26.74], [2.05, 4.31, 6.83], [-6.16, 7.2, 7.2], [-0.0, 2.89, 7.69], [2.06, 5.61, 8.27], [-0.0, 5.57, 8.44], [2.05, 3.89, 9.35], [-6.16, 6.73, 9.9], [0.0, 2.66, 10.73], [-6.16, 8.46, 10.87], [0.0, 5.75, 11.7], [2.05, 4.2, 12.06], [-6.16, 7.28, 12.42], [0.0, 4.4, 13.95], [-4.11, 7.08, 14.32], [-6.16, 8.63, 14.67], [0.0, 5.57, 15.5], [2.05, 5.54, 15.62], [0.0, 3.82, 16.43], [0.0, 0.94, 17.06], [-6.16, 8.42, 17.87], [0.0, 2.69, 17.99], [2.05, 5.75, 18.82], [0.0, 4.2, 19.18], [-4.11, 7.28, 19.55], [2.05, 4.4, 21.07], [-6.16, 7.08, 21.44], [-0.0, 2.87, 21.8], [2.02, 5.6, 22.68], [0.0, 5.52, 22.68], [2.19, 3.96, 23.76], [-5.82, 7.0, 23.88], [-4.07, 8.52, 25.22], [-6.34, 8.38, 25.16], [-4.19, 11.06, 25.81], [1.63, 3.99, 26.58], [-6.41, 6.85, 26.28], [-2.05, 4.31, 6.83], [2.05, 7.2, 7.2], [-4.11, 2.89, 7.69], [-2.05, 5.61, 8.27], [-4.11, 5.57, 8.44], [-2.05, 3.89, 9.35], [2.05, 6.73, 9.9], [0.0, 8.43, 10.73], [-2.05, 2.69, 10.87], [-4.11, 5.75, 11.7], [-2.05, 4.2, 12.06], [-2.05, 1.51, 12.42], [-4.11, 4.4, 13.95], [0.0, 1.32, 14.32], [-2.05, 2.87, 14.67], [-4.11, 5.57, 15.5], [-2.05, 5.54, 15.62], [-4.11, 3.82, 16.43], [0.0, 6.7, 17.06], [-2.05, 2.66, 17.87], [0.0, 8.45, 17.99], [-2.05, 5.75, 18.82], [-4.11, 4.2, 19.18], [0.0, 1.51, 19.55], [-2.05, 4.4, 21.07], [2.05, 7.08, 21.44], [0.01, 8.62, 21.77], [-2.0, 5.56, 22.64], [-4.06, 5.49, 22.71], [-2.14, 3.72, 23.46], [1.94, 6.66, 24.34], [0.01, 2.51, 24.59], [-1.87, 2.72, 25.13], [-0.01, 6.12, 26.49], [-1.86, 4.46, 25.9], [-1.44, 1.58, 26.75], [-0.74, 1.23, 46.67], [1.3, 1.96, 46.94], [-4.81, 6.25, 46.94], [-5.87, 6.99, 45.25], [-5.88, 4.84, 45.08], [0.28, 0.52, 45.07], [-0.73, 1.22, 43.19], [1.34, 1.93, 43.26], [-4.83, 6.27, 43.26], [-5.87, 6.99, 41.45], [-5.86, 4.82, 41.45], [0.29, 0.51, 41.45], [-0.73, 1.23, 39.63], [1.33, 1.94, 39.63], [-4.84, 6.28, 39.63], [-5.87, 6.99, 37.81], [-5.86, 4.82, 37.81], [0.29, 0.51, 37.81], [-0.73, 1.23, 35.99], [1.33, 1.94, 35.99], [-4.84, 6.28, 35.99], [-5.87, 6.99, 34.17], [-5.86, 4.82, 34.17], [0.29, 0.51, 34.17], [-0.74, 1.24, 32.4], [1.35, 1.98, 32.28], [-4.87, 6.25, 32.43], [-5.88, 7.0, 30.44], [-5.81, 4.91, 30.52], [0.22, 0.45, 30.58], [-0.73, 1.28, 28.85], [1.26, 1.94, 28.83], [-4.79, 6.29, 28.56], [-4.85, 4.11, 46.67], [-2.81, 4.84, 46.94], [-0.7, 3.37, 46.94], [-1.76, 4.11, 45.25], [-1.77, 1.95, 45.08], [-3.82, 3.4, 45.07], [-4.84, 4.11, 43.19], [-2.77, 4.81, 43.26], [-0.72, 3.38, 43.26], [-1.76, 4.11, 41.45], [-1.75, 1.94, 41.45], [-3.82, 3.4, 41.45], [-4.84, 4.11, 39.63], [-2.78, 4.82, 39.63], [-0.74, 3.4, 39.63], [-1.76, 4.11, 37.81], [-1.75, 1.94, 37.81], [-3.82, 3.4, 37.81], [-4.84, 4.11, 35.99], [-2.78, 4.82, 35.99], [-0.74, 3.4, 35.99], [-1.76, 4.11, 34.17], [-1.75, 1.94, 34.17], [-3.82, 3.4, 34.17], [-4.81, 4.11, 32.4], [-2.77, 4.85, 32.32], [-0.76, 3.37, 32.4], [-1.74, 4.13, 30.31], [-1.74, 2.0, 30.45], [-3.85, 3.36, 30.55], [-4.88, 4.09, 28.88], [-2.85, 4.8, 28.69], [-0.61, 3.54, 28.61], [1.32, 4.11, 46.67], [3.35, 4.84, 46.94], [-2.75, 9.14, 46.94], [-3.82, 9.88, 45.25], [-3.82, 7.72, 45.08], [2.34, 3.4, 45.07], [1.33, 4.11, 43.19], [3.4, 4.81, 43.26], [-2.77, 9.15, 43.26], [-3.81, 9.87, 41.45], [-3.81, 7.7, 41.45], [2.35, 3.4, 41.45], [1.32, 4.11, 39.63], [3.38, 4.82, 39.63], [-2.79, 9.16, 39.63], [-3.81, 9.87, 37.81], [-3.81, 7.7, 37.81], [2.35, 3.4, 37.81], [1.32, 4.11, 35.99], [3.38, 4.82, 35.99], [-2.79, 9.16, 35.99], [-3.81, 9.87, 34.17], [-3.81, 7.7, 34.17], [2.35, 3.4, 34.17], [1.31, 4.13, 32.4], [3.35, 4.82, 32.43], [-2.79, 9.2, 32.29], [-3.77, 9.89, 30.5], [-3.87, 7.61, 30.62], [2.45, 3.48, 30.48], [1.39, 4.07, 28.88], [3.46, 5.01, 28.44], [-2.81, 9.09, 28.89], [-2.79, 6.99, 46.67], [-0.76, 7.73, 46.94], [1.36, 6.25, 46.94], [0.29, 6.99, 45.25], [0.28, 4.84, 45.08], [-1.77, 6.28, 45.07], [-2.78, 6.99, 43.19], [-0.71, 7.7, 43.26], [1.33, 6.27, 43.26], [0.3, 6.99, 41.45], [0.3, 4.82, 41.45], [-1.76, 6.28, 41.45], [-2.78, 6.99, 39.63], [-0.72, 7.7, 39.63], [1.32, 6.28, 39.63], [0.3, 6.99, 37.81], [0.3, 4.82, 37.81], [-1.76, 6.28, 37.81], [-2.78, 6.99, 35.99], [-0.72, 7.7, 35.99], [1.32, 6.28, 35.99], [0.3, 6.99, 34.17], [0.3, 4.82, 34.17], [-1.76, 6.28, 34.17], [-2.79, 6.97, 32.41], [-0.76, 7.69, 32.39], [1.33, 6.33, 32.31], [0.29, 6.99, 30.4], [0.3, 4.77, 30.59], [-1.73, 6.31, 30.48], [-2.86, 7.01, 28.91], [-0.69, 7.76, 28.59], [1.27, 6.17, 28.75]], "largest_force_eV_per_A": 0.032}, "run_times": ["structure search with the learned potential PET-MAD and D3 (240 atoms): 711 s on 16 vCPUs (AMD EPYC).", "r²SCAN+rVV10 potentials and edges of a bulk crystal in our DFT code, 2 runs (3 to 12 atoms): 3 to 6 s each on 16 vCPUs (AMD EPYC).", "HSE06 band edges of a bulk crystal in our DFT code, 2 runs (3 to 12 atoms): 7 to 13 s each on 16 vCPUs (AMD EPYC, Intel Xeon).", "r²SCAN+rVV10 relaxation of a slab in our DFT code, 3 runs (108 to 240 atoms): 113 to 782 s each on 16 vCPUs (Intel Xeon).", "r²SCAN+rVV10 single point of a slab in our DFT code, 3 runs (108 to 240 atoms): 70 to 315 s each on 16 vCPUs (Intel Xeon)."]}